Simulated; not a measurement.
{"formula": "YTi3Bi4", "space_group": "Fmmm", "property": "plasma frequency and Fermi velocity", "method": {"name": "r²SCAN", "program": "The DFT code and BoltzTraP2 26.3.1", "known_error": "In our tests on 28 metals, its plasma frequencies missed the measured ones by 13% in the median and were mostly too high, most of all in the magnets Fe and FeSn, at 1.7 and 2.6 times the measured."}, "notes": ["BoltzTraP2 interpolated the bands from 312 irreducible k-points. The sums over the Fermi surface are at 300 K, without spin–orbit coupling. The plasma frequency is Drude's, unscreened. All electrons are taken to have one mean free path λ, which isn't calculated. Correlations that make electrons heavier are left out."], "structure": {"cell": {"a": 5.872, "b": 10.343, "c": 24.874}, "sites": [["Y", "8i", 0, 0, 0.1955], ["Ti", "8i", 0, 0, 0.4073], ["Ti", "16j", 0.25, 0.25, 0.0961], ["Bi", "8h", 0, 0.3304, 0], ["Bi", "8i", 0, 0, 0.0696], ["Bi", "16m", 0, 0.1583, 0.3106]], "relaxed_in": "r²SCAN", "starting_structure": "a guess, made by putting other elements into another crystal's structure, and relaxing or resizing it with learned potentials"}, "values": {"plasma_frequency_eV": 2.41, "rms_fermi_velocity_1e5_m_per_s": 3.76, "resistivity_times_mean_free_path_1e-16_ohm_m2": 33.5, "lowest_plasma_frequency_eV": 1.26, "highest_plasma_frequency_eV": 3.1, "resistivity_times_mean_free_path_along_best_axis_1e-16_ohm_m2": 20.0, "resistivity_times_mean_free_path_along_worst_axis_1e-16_ohm_m2": 124}, "ground_state": {"method": "r²SCAN", "program": "dft", "energy_above_hull_meV_per_atom": 0, "magnetic_order": "none"}, "notes_on_the_results": {"notes": ["The plasma frequency is 3.10 eV along a, 2.50 along b and 1.26 along c, with a root mean square of 2.41. On their own k-mesh, these sums have 0.37 states per eV and atom at the Fermi level.", "The resistivity times λ is 20.0 × 10⁻¹⁶ Ω m² along a, 31.8 along b and 124 along c, with a harmonic mean of 33.5."]}, "run_times": {"this_property": ["r²SCAN single point with band energies, 5 runs (16 atoms, 120 k-points): from 20 s (bands at 48 k-points) to 57 s (bands at 320 k-points) on 16 vCPUs (AMD EPYC), summing to 3.1 min.", "BoltzTraP2, band interpolation and Boltzmann transport, 3 runs (16 atoms): from 4 s (8 bands, 120 irreducible k-points) to 7 s (7 bands, 48 irreducible k-points) on 4 vCPUs (Intel Xeon), summing to 17 s.", "Together these used 50 vCPU-minutes."]}}